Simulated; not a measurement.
{"property": "binding of a point defect to a dislocation", "host": "Al", "host_structure": "fcc", "dislocation": "1/2⟨110⟩ 60° dislocation", "burgers_vector": "1/2⟨110⟩, 2.84 Å long", "line": "⟨110⟩", "glide_plane": "{111}", "defect": "Zr in place of Al", "series": ["Substitutes for Al, and its vacancy, at the 1/2⟨110⟩ 60° dislocation in Al, by defect", "Zr in place of Al at the dislocations of Al, by dislocation", "Substitutional Zr at the 1/2⟨110⟩ 60° dislocation in fcc elements, by host"], "definition": "The defect's energy in the perfect crystal less that at its best place found at the core, each over the same cell without it, so that a positive value means attraction. The defect is defined by the atoms added and removed, and may take any shape.", "cell": "A periodic cell of 630 atoms, 8.5 Å long along the line, has two straight dislocations of opposite sign. Each lies 24 Å from the nearest other, and the cell was strained to cancel its mean normal stresses across the line, which leaves shear stresses of up to 0.4 GPa. Like dislocations repeat every 43 Å on a glide plane, which makes a split or spread core narrower than a lone one. One dislocation takes the defect.", "method": "Plane-wave PAW DFT in our DFT code, at 0 K, with no vibrations or spin–orbit coupling. Every run has a cutoff of 330 eV (the middle of its fade, and below the program's default for many elements) and Gaussian smearing of 0.25 eV. PBEsol relaxed the structures, at its own lattice. The values in r²SCAN and RPBE are single points on those, scaled to each one's own volume. Each supercell's energy follows our DFT code's search for lower electronic states, magnetic ones included. The reference is a perfect supercell of 243 atoms with the same length along the line. Forces are under 0.02 eV/Å, with the atoms over 11 Å across the line from the defect held, on a 1×1×2 k-mesh that is shifted by a quarter step. Half-shifted meshes of 2×2×7 and 3×3×7 in the two cells, run from the same moments with no new search, change PBEsol's binding by +0.00 eV, which is added to each method's value. They also decide between places within 0.08 eV.", "search": "At the core the learned potential PET-MAD made 39 relaxations, from unlike sites and from random leaps. DFT relaxed 5 structures: the lowest of those and some sites picked for their strain or bonding. The perfect crystal was searched likewise, with 1 in DFT.", "known_errors": "This kind of calculation narrowly missed its check against measurements. r²SCAN gave 9 of 13 bindings within a factor of 1.5 (median error 18%), while H in Al, N in Fe, O in Ta and Ag in Al were 36 to 70% too weak. Differences between like cases had 13 of 16 signs right, but a median error of 53%, where 50% was allowed. That covers only the hosts Al, Fe, Ni, Cu, Ag, Ta and W. In a test with embedded-atom potentials, this cell bound a vacancy 15% more strongly in Al and 26% more strongly in Cu than a cell over twice as wide. In 5 DFT repeats, a line at least half as long again changed the binding by 0.015 eV (3%) on average. In 11 random cases, a search twice as wide and from another seed changed none by over 0.03 eV (3%). On nine bindings in Al, Cu, Mo and W, eight of them in smaller cells, r²SCAN in VASP differed by 0.012 eV (2%) on average, and by at most 0.035 eV (9%). On 27 in Al, Nb and Ta it differed by 0.029 eV (4%) on average, and most for Fe, whose moments differed too: by 0.12 eV (14%) in Ta, and by 0.23 eV in Nb, where our DFT code found no binding. In 58 tests of r²SCAN, PBEsol and RPBE on small cells, these settings gave forces within 0.5% of those at 600 eV with the default cores.", "binding_energy_eV": {"PBEsol": 0.22, "r²SCAN": 0.37, "RPBE": 0.21}, "agreement": "All find attraction. They span 0.16 eV, or 60% of their mean size.", "by_place": {"about": "PBEsol's binding at each unlike place that it relaxed, on the relaxations' mesh, plus the finer meshes' change of the best place's binding. So the other rows can be 0.1 eV off.", "columns": ["x from the core's middle (Å)", "y", "the clean site's volume (% over the crystal's)", "nearest atoms", "binding (eV)"], "rows": [[-2.5, 1.3, 8.2, "13 Al at 2.79–3.18 Å", 0.22], [1.8, 3.5, 4.2, "13 Al at 2.84–3.47 Å", 0.18], [6.2, -12.6, -0.1, "12 Al at 2.85–2.87 Å", 0.01, "between the dislocations"], [-2.7, -0.8, -2.3, "13 Al at 2.78–3.45 Å", -0.09], [-1.9, -3.3, -2.6, "12 Al at 2.79–2.90 Å", -0.12]]}, "structures_in_PBEsol": {"about": "Of the main states. Atoms are given in Å from the guest, with z along the line, and at the core y normal to {111}. The crystal's nearest neighbours are 2.84 Å apart. A Löwdin charge depends on its basis, and suits only a comparison of the two places.", "clean_core": {"atoms_unlike_the_crystal's_by_common_neighbour_analysis_in_2.84_ang_of_line": {"hcp": 4, "other": 4}}, "at_the_core": {"ang_from_the_core's_middle": 2.8, "side": "away from the extra half-plane (stretched)", "clean_site's_Voronoi_volume_percent_over_the_crystal's": 8.2, "nearest_atoms": "13 Al at 2.79–3.18 Å", "ang_off_its_site": 0.11, "host_atoms_that_moved_over_0.3_bonds": 0, "Lowdin_charge_e": 0.18, "moment_added_to_the_cell_muB": 0.0, "atoms": ["Zr 0.00 0.00 0.00", "Al -0.14 -2.39 1.43", "Al -0.13 -2.37 -1.58", "Al -0.01 0.09 -2.87", "Al -0.87 2.41 -1.32", "Al 0.02 0.09 2.88", "Al 1.72 2.38 0.16", "Al -0.85 2.38 1.52", "Al 2.67 0.11 -1.42", "Al -2.66 0.22 -1.43", "Al -2.66 0.21 1.45", "Al 2.64 0.12 1.49", "Al 2.12 -2.23 -0.11", "Al -2.36 -2.13 -0.05", "Al 1.73 2.38 -2.68", "Al 2.20 -2.30 2.76", "Al 1.76 2.39 3.03"]}, "in_the_perfect_crystal": {"nearest_atoms": "12 Al at 2.85–2.87 Å", "ang_off_its_site": 0.0, "host_atoms_that_moved_over_0.3_bonds": 0, "Lowdin_charge_e": 0.06, "moment_added_to_the_cell_muB": 0.0, "atoms": ["Zr 0.00 0.00 0.00", "Al 0.00 0.00 2.85", "Al 0.00 0.00 -2.85", "Al -0.82 2.33 1.44", "Al 0.82 -2.33 -1.44", "Al 0.82 -2.34 1.44", "Al -0.82 2.33 -1.44", "Al 1.65 2.34 0.00", "Al -1.65 -2.34 0.00", "Al -2.48 0.00 1.44", "Al 2.48 0.00 -1.44", "Al 2.48 0.01 1.44", "Al -2.48 -0.01 -1.44", "Al -3.30 2.33 0.00", "Al 3.30 -2.33 0.00", "Al -1.66 -2.34 2.85", "Al 1.66 2.34 -2.85", "Al 1.66 2.35 2.85", "Al -1.66 -2.35 -2.85"]}}, "run_times": ["PBEsol relaxation of the host alone in the dipole's cell, with a search for lower electronic states, in our DFT code (630 atoms): 513 s on 32 vCPUs (AMD EPYC).", "a search of a defect's sites and shapes, with the learned potential PET-MAD, 2 runs (243 to 630 atoms): 126 to 179 s each on 16 vCPUs (AMD EPYC).", "PBEsol relaxation of the defect in the dipole's cell, with a search for lower electronic states, in our DFT code, 5 runs (630 atoms): 39 to 42 s each on one H100.", "PBEsol single point of the host alone in the dipole's cell, on a finer mesh, in our DFT code (630 atoms): 22 s on one H100.", "PBEsol single point of the defect in the dipole's cell, on a finer mesh, in our DFT code, 2 runs (630 atoms): 27 s each on one H100.", "r²SCAN single point of the defect in the dipole's cell, with a search for lower electronic states, in our DFT code (630 atoms): 46 s on one H100.", "r²SCAN single point of the host alone in the dipole's cell, with a search for lower electronic states, in our DFT code (630 atoms): 591 s on 32 vCPUs (AMD EPYC).", "RPBE single point of the defect in the dipole's cell, with a search for lower electronic states, in our DFT code (630 atoms): 34 s on one H100.", "RPBE single point of the host alone in the dipole's cell, with a search for lower electronic states, in our DFT code (630 atoms): 409 s on 32 vCPUs (AMD EPYC).", "PBEsol relaxation of the host alone in the perfect supercell, with a search for lower electronic states, in our DFT code (243 atoms): 136 s on 8 vCPUs (AMD EPYC).", "PBEsol relaxation of the defect in the perfect supercell, with a search for lower electronic states, in our DFT code (243 atoms): 12 s on one H100.", "PBEsol single point of the host alone in the perfect supercell, on a finer mesh, in our DFT code (243 atoms): 67 s on 32 vCPUs (AMD EPYC).", "PBEsol single point of the defect in the perfect supercell, on a finer mesh, in our DFT code (243 atoms): 12 s on one H100.", "r²SCAN single point of the defect in the perfect supercell, with a search for lower electronic states, in our DFT code (243 atoms): 12 s on one H100.", "r²SCAN single point of the host alone in the perfect supercell, with a search for lower electronic states, in our DFT code (243 atoms): 176 s on 8 vCPUs (AMD EPYC).", "RPBE single point of the defect in the perfect supercell, with a search for lower electronic states, in our DFT code (243 atoms): 10 s on one H100.", "RPBE single point of the host alone in the perfect supercell, with a search for lower electronic states, in our DFT code (243 atoms): 156 s on 8 vCPUs (AMD EPYC)."]}